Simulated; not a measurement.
{"formula": "NiBi3", "space_group": "Im-3", "property": "plasma frequency and Fermi velocity", "method": {"name": "r²SCAN+rVV10", "program": "The DFT code and BoltzTraP2 26.3.1", "known_error": "In our tests on 28 metals, its plasma frequencies missed the measured ones by 13% in the median and were mostly too high, most of all in the magnets Fe and FeSn, at 1.7 and 2.6 times the measured."}, "notes": ["BoltzTraP2 interpolated the bands from 518 irreducible k-points. The sums over the Fermi surface are at 300 K, without spin–orbit coupling. The plasma frequency is Drude's, unscreened. All electrons are taken to have one mean free path λ, which isn't calculated. Correlations that make electrons heavier are left out."], "values": {"plasma_frequency_eV": 3.8, "rms_fermi_velocity_1e5_m_per_s": 5.21, "resistivity_times_mean_free_path_1e-16_ohm_m2": 19.3}, "structure": {"cell": {"a": 9.532}, "sites": [["Ni", "8c", 0.25, 0.25, 0.25], ["Bi", "24g", 0, 0.1617, 0.33]], "relaxed_in": "r²SCAN+rVV10", "starting_structure": "a guess, made by putting other elements into another crystal's structure, and relaxing or resizing it with learned potentials"}, "ground_state": {"method": "r²SCAN+rVV10", "program": "dft", "energy_above_hull_meV_per_atom": 15, "magnetic_order": "none"}, "notes_on_the_results": {"notes": ["On their own k-mesh, these sums have 0.55 states per eV and atom at the Fermi level."]}, "run_times": {"this_property": ["r²SCAN+rVV10 single point with band energies, 9 runs (16 atoms, 5×5×5 k-mesh): from 11 s (bands at 18 k-points) to 2.1 min (bands at 320 k-points) on 16 vCPUs (Intel Xeon), summing to 7.6 min.", "BoltzTraP2, band interpolation and Boltzmann transport, 5 runs (16 atoms, 6 bands): from 4 s (18 irreducible k-points) to 8 s (518 irreducible k-points) on 4 vCPUs (AMD EPYC), summing to 25 s.", "Together these used 2.1 vCPU-hours."]}}